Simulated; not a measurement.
{"material": "Fm-3m Pd(111) on P4₁2₁2 TeO₂(101)", "family": "metals on semiconductors and insulators", "design": {"substrate": "TeO2", "film": "Pd", "fit": 1}, "method": "One abrupt interface between two stoichiometric slabs in vacuum, at 0 K, with the film strained to the substrate. Indices are on the axes of each space group's standard setting. Each crystal was relaxed beforehand in r²SCAN+rVV10 in VASP. The learned potential PET-MAD ranked its faces and endings, and with D3 chose the arrangement, and but for magnetic metals and some other magnets set the film's thinning and inner displacements and each slab's far face, which DFT holds as they are. r²SCAN+rVV10 in our DFT code (PAW, 480 eV, dipole correction) relaxed up to 6 Å on each side of the interface, and the same atoms of each slab alone, for up to three pairs of endings. The values are those of the pair with the highest work of separation less the cost of its two cuts, which is the potential's less what the bare slabs gain in DFT. Band edges are those of the unstrained bulk crystals in HSE06, plus any spin–orbit shift from r²SCAN in VASP, lined up by the atoms' potentials in each slab's middle, and followed to the interface along any field there.", "check_against_measurements": {"summary": "The barriers were compared with published measurements on 249 pairs, whatever face was measured and with a pair's two barriers related by its measured gap, and were 0.45 eV off for electrons and 0.53 for holes (root mean square), with the largest misses on wide gaps. Their differences between two substrates under one metal beat predicting none, though for electrons only narrowly without the gaps of over 5 eV, but those between two metals on one substrate didn't: they were 0.44 eV off against 0.38, though 70% of those measured at 0.2 eV or more had the right sign. The works were compared with those of 62 pairs, mostly from liquid drops on ceramics or glass and then raised by 28% (the median by which the solid metals' calculated surface energies exceed their liquids' measured surface tensions), and were 0.76 J/m² too high on average, most of all on nitrides, SiC and diamond, and their differences were worse than predicting none (1.04 against 0.54 J/m²). The dipole is unchecked. Where two metals' barriers were calculated to differ by 0.65 eV or more, the measured difference was typically a third of that, so a ranking of metals is the calculation's, and may not hold in real contacts. The 25 electron barriers that were calculated at 0.6 eV or less, with 1.5 eV or more for holes, were 0.5 eV too low on average. About a fifth of the library was added after this comparison: most of its magnets, ordered alloys and semimetals, every crystal of over 24 atoms, and those with Pr, Nd or a noble gas. Eleven electron barriers with those metals, seven of them Cr's, were then 0.77 eV off, or 0.43 without Cr on BN, which was 2.2 eV too low. Three more were stopped unfinished.", "properties": {"electron barrier": {"bar": "missed, with an error in a change of substrate of 0.63 eV, against a bar of 0.40 and 1.31 for predicting no change", "least_change_taken_as_resolved": "0.65 eV"}, "hole barrier": {"bar": "missed, with an error in a change of substrate of 0.80 eV, against a bar of 0.40 and 1.71 for predicting no change", "least_change_taken_as_resolved": "0.8 eV"}}, "failed": {"a barrier's change between two metals on one substrate": "an error of 0.44 eV, against a bar of 0.40 and 0.38 for predicting no change", "work of separation": "an error in a change of 1.04 J/m², against a bar of 0.45 and 0.54 for predicting no change"}}, "known_limit": "Against measurements of liquid metals on crystals with a gap, this method's works of separation did worse than predicting no change. They are those of ideal, clean faces, and can be many times the measured ones, above all on diamond, SiC and nitrides.", "warnings": ["Nothing tests how far the two crystals would react in time, or whether this interface could be grown. Other faces, endings or oxygen contents can give very different values."], "substrate": {"formula": "TeO2", "space_group": "P4_12_12", "lattice_lengths_A": [4.776, 4.776, 7.6], "face": "(101)", "cells_in_the_ending": 1, "outer_planes_before_relaxing": "TeO₂, TeO at 0.9 Å, O at 1.2 Å, TeO at 1.7 Å", "on_the_relaxed_bare_face": "each element's outermost atom lies at a depth of 0.0 Å for O and 0.1 Å for Te", "hse06_gap_eV": 4.13, "r2scan_rvv10_gap_without_spin_orbit_coupling_eV": 3.46, "spin_orbit_coupling_included": true, "bare_ionisation_energy_eV": 7.07, "bare_electron_affinity_eV": 2.95}, "film": {"formula": "Pd", "space_group": "Fm-3m", "lattice_lengths_A": [3.897, 3.897, 3.897], "face": "(111)", "cells_in_the_ending": 1, "outer_planes_before_relaxing": "Pd, Pd at 2.3 Å", "note": "The lattice lengths are the unstrained crystal's, and the bare levels the strained film's.", "bare_work_function_eV": 5.32}, "fit": "13 cells of Pd(111) on 2 of TeO₂(101), with [13-4] along [010], in 85.7 Å² and 198 atoms; the film is strained by +4.3% and −3.9% in the plane and +0.1% along its normal", "values": {"electron_barrier_eV": 1.91, "hole_barrier_eV": 2.21, "work_of_separation_J_per_m2": 1.12, "shortest_distance_across_A": 2.16, "interface_dipole_eV": 0.46}, "standard_errors": {}, "definitions": {"electron_barrier_eV": "The substrate's conduction edge less the Fermi level.", "hole_barrier_eV": "The Fermi level less the substrate's valence edge.", "work_of_separation_J_per_m2": "The energy to part the interface into two relaxed slabs, with the film still strained.", "shortest_distance_across_A": "The shortest distance between an atom of the substrate and one of the film.", "interface_dipole_eV": "How far joining raises the film's levels against the substrate's, from where a common vacuum level puts them."}, "search": ["the learned potential PET-MAD, with D3's dispersion, relaxed 32 placings, and has a work of separation of 1.26 J/m² for this one", "TeO₂ ends, before relaxing and in one cell of its face, in TeO₂, TeO at 0.9 Å, O at 1.2 Å, TeO at 1.7 Å"], "other_endings": [], "bonding": "shortest distance across 2.16 Å (Pd–O, the film's atom first); contacts within 1.17 times their covalent radii and 0.7 Å of both atoms' shortest: Pd–O 4.7 per nm² at 2.16–2.29 Å, Pd–Te 7.0 per nm² at 2.52–3.11 Å", "structure": {"cell_A": [[-9.552, 0.0, 0.0], [-4.776, -8.976, 0.0], [0.0, 0.0, 46.08]], "symbols": "Te O O O Te O O Te O O O Te Te O O O Te O O Te O O O Te Te O O O Te O O Te O O O Te Te O O O Te O O Te O O O Te Te O O O Te O O Te O O O Te Te O O O Te O O Te O O O Te Te O O O Te O O Te O O O Te Te O O O Te O O Te O O O Te Te O O O Te O O Te O O O Te Te O O O Te O O Te O O O Te Pd Pd Pd Pd Pd Pd Pd Pd Pd Pd Pd Pd Pd Pd Pd Pd Pd Pd Pd Pd Pd Pd Pd Pd Pd Pd Pd Pd Pd Pd Pd Pd Pd Pd Pd Pd Pd Pd Pd Pd Pd Pd Pd Pd Pd Pd Pd Pd Pd Pd Pd Pd Pd Pd Pd Pd Pd Pd Pd Pd Pd Pd Pd Pd Pd Pd Pd Pd Pd Pd Pd Pd Pd Pd Pd Pd Pd Pd", "substrate_atoms": 120, "positions_from_the_learned_potential_A": [[-4.82, -1.51, 7.08], [-8.83, -3.56, 7.22], [-5.68, -8.74, 6.98], [-5.52, -6.0, 7.48], [-6.88, -7.28, 7.81], [-6.18, -2.27, 8.16], [-8.52, -0.83, 8.57], [-9.38, -4.58, 8.7], [-7.99, -5.85, 8.96], [-7.93, -3.4, 9.85], [-6.44, -7.93, 9.55], [-7.28, -1.66, 9.84], [-4.87, -7.58, 10.99], [-8.89, -1.23, 11.15], [-5.42, -5.79, 11.2], [-5.92, -3.18, 11.71], [-7.05, -4.69, 12.01], [-6.01, -8.47, 12.21], [-8.4, -7.12, 12.63], [-9.44, -1.92, 12.84], [-8.32, -3.41, 13.12], [-7.82, -0.84, 13.65], [-6.51, -5.28, 13.71], [-7.27, -8.02, 13.85], [-4.88, -5.02, 15.04], [-8.9, -7.76, 15.18], [-5.43, -3.23, 15.24], [-5.93, -0.66, 15.77], [-7.05, -2.14, 16.06], [-6.01, -5.93, 16.26], [-8.4, -4.58, 16.68], [-9.44, -8.36, 16.88], [-8.32, -0.87, 17.17], [-7.82, -7.27, 17.69], [-6.51, -2.74, 17.76], [-7.27, -5.48, 17.89], [-4.88, -2.48, 19.09], [-8.9, -5.22, 19.22], [-5.43, -0.69, 19.29], [-5.93, -7.09, 19.81], [-7.05, -8.58, 20.1], [-6.01, -3.39, 20.3], [-8.4, -2.03, 20.72], [-9.43, -5.8, 20.95], [-8.31, -7.31, 21.24], [-7.8, -4.74, 21.75], [-6.53, -0.22, 21.81], [-7.27, -2.93, 21.98], [-4.82, -8.85, 23.02], [-8.73, -2.69, 23.44], [-5.54, -7.1, 23.14], [-5.85, -4.56, 23.98], [-7.03, -6.05, 24.28], [-6.03, -0.77, 24.35], [-8.4, -8.49, 24.73], [-9.36, -3.32, 25.17], [-8.08, -4.7, 25.57], [-7.89, -1.86, 25.92], [-6.32, -6.94, 25.78], [-7.18, -0.04, 25.88], [-9.59, -1.51, 7.08], [-4.05, -3.56, 7.22], [-10.46, -8.74, 6.98], [-10.3, -6.0, 7.48], [-11.65, -7.28, 7.81], [-1.4, -2.27, 8.16], [-3.74, -0.83, 8.57], [-4.61, -4.58, 8.7], [-3.21, -5.85, 8.96], [-3.16, -3.4, 9.85], [-11.22, -7.93, 9.55], [-2.5, -1.66, 9.84], [-9.64, -7.58, 10.99], [-4.12, -1.23, 11.15], [-10.2, -5.79, 11.2], [-10.7, -3.18, 11.71], [-11.83, -4.69, 12.01], [-10.78, -8.47, 12.21], [-13.17, -7.12, 12.63], [-4.67, -1.92, 12.84], [-3.54, -3.41, 13.12], [-3.04, -0.84, 13.65], [-11.28, -5.28, 13.71], [-12.05, -8.02, 13.85], [-9.66, -5.02, 15.04], [-13.67, -7.76, 15.18], [-10.21, -3.23, 15.24], [-1.16, -0.66, 15.77], [-2.28, -2.14, 16.06], [-10.78, -5.93, 16.26], [-3.62, -4.58, 16.68], [-4.67, -8.36, 16.88], [-3.54, -0.87, 17.17], [-12.6, -7.27, 17.69], [-1.73, -2.74, 17.76], [-12.05, -5.48, 17.89], [-9.66, -2.48, 19.09], [-4.12, -5.22, 19.22], [-0.66, -0.69, 19.29], [-10.71, -7.09, 19.81], [-11.83, -8.58, 20.1], [-10.78, -3.39, 20.3], [-3.62, -2.03, 20.72], [-4.68, -5.79, 20.95], [-13.1, -7.29, 21.24], [-3.03, -4.72, 21.75], [-1.73, -0.26, 21.79], [-2.49, -2.92, 21.96], [-9.62, -8.88, 23.1], [-4.09, -2.67, 23.35], [-10.22, -7.1, 23.28], [-10.58, -4.52, 24.03], [-11.82, -5.97, 24.23], [-1.13, -0.85, 24.27], [-13.18, -8.2, 24.62], [-4.62, -3.28, 25.11], [-3.54, -4.82, 25.46], [-2.86, -2.26, 25.76], [-11.17, -6.69, 25.85], [-2.29, -0.36, 25.86], [-4.9, -8.05, 39.1], [-4.62, -6.52, 36.85], [-4.33, -4.98, 34.64], [-5.13, -8.24, 32.41], [-4.83, -6.67, 30.14], [-13.38, -7.94, 27.9], [-5.64, -5.28, 39.1], [-5.35, -3.76, 36.85], [-5.06, -2.22, 34.64], [-5.88, -5.5, 32.4], [-5.58, -3.98, 30.1], [-4.5, -5.13, 27.79], [-6.37, -2.52, 39.1], [-6.09, -0.99, 36.85], [-10.57, -8.43, 34.64], [-6.61, -2.77, 32.42], [-6.32, -1.25, 30.24], [-5.27, -2.42, 27.87], [-7.48, -7.36, 39.1], [-7.19, -5.83, 36.85], [-6.9, -4.29, 34.64], [-7.71, -7.57, 32.44], [-7.43, -6.03, 30.2], [-6.37, -7.12, 27.93], [-8.21, -4.59, 39.1], [-7.92, -3.07, 36.85], [-7.63, -1.53, 34.64], [-8.46, -4.82, 32.43], [-8.17, -3.31, 30.23], [-7.14, -4.5, 27.88], [-8.95, -1.83, 39.1], [-8.66, -0.3, 36.85], [-13.14, -7.74, 34.64], [-9.18, -2.04, 32.42], [-8.87, -0.49, 30.2], [-7.88, -1.86, 28.05], [-10.05, -6.66, 39.1], [-9.76, -5.14, 36.85], [-9.47, -3.6, 34.64], [-10.3, -6.87, 32.44], [-10.0, -5.34, 30.19], [-8.97, -6.56, 27.97], [-10.78, -3.9, 39.1], [-10.49, -2.38, 36.85], [-0.65, -0.84, 34.64], [-11.03, -4.11, 32.39], [-10.72, -2.54, 30.17], [-9.74, -3.81, 27.91], [-1.97, -1.14, 39.1], [-6.45, -8.59, 36.85], [-6.16, -7.05, 34.64], [-2.19, -1.36, 32.41], [-6.66, -8.74, 30.21], [-0.84, -0.98, 27.95], [-12.62, -5.97, 39.1], [-2.78, -4.45, 36.85], [-2.49, -2.91, 34.64], [-3.31, -6.16, 32.39], [-2.98, -4.61, 30.06], [-11.52, -5.9, 27.86], [-3.8, -3.21, 39.1], [-3.51, -1.68, 36.85], [-3.23, -0.15, 34.64], [-4.04, -3.45, 32.39], [-3.75, -1.9, 30.2], [-2.7, -3.01, 27.86], [-4.54, -0.45, 39.1], [-9.02, -7.9, 36.85], [-8.74, -6.36, 34.64], [-4.77, -0.68, 32.43], [-9.28, -8.09, 30.27], [-3.48, -0.27, 28.08], [-11.89, -8.74, 39.1], [-11.6, -7.21, 36.85], [-11.31, -5.67, 34.64], [-12.11, -8.95, 32.43], [-11.84, -7.38, 30.21], [-10.77, -8.67, 28.1]], "relaxed_positions_A": [[-4.82, -1.51, 7.08], [-8.83, -3.56, 7.22], [-5.68, -8.74, 6.98], [-5.52, -6.0, 7.48], [-6.88, -7.28, 7.81], [-6.18, -2.27, 8.16], [-8.52, -0.83, 8.57], [-9.38, -4.58, 8.7], [-7.99, -5.85, 8.96], [-7.93, -3.4, 9.85], [-6.44, -7.93, 9.55], [-7.28, -1.66, 9.84], [-4.87, -7.58, 10.99], [-8.89, -1.23, 11.15], [-5.42, -5.79, 11.2], [-5.92, -3.18, 11.71], [-7.05, -4.69, 12.01], [-6.01, -8.47, 12.21], [-8.4, -7.12, 12.63], [-9.44, -1.92, 12.84], [-8.32, -3.41, 13.12], [-7.82, -0.84, 13.65], [-6.51, -5.28, 13.71], [-7.27, -8.02, 13.85], [-4.88, -5.02, 15.04], [-8.9, -7.76, 15.18], [-5.43, -3.23, 15.24], [-5.93, -0.66, 15.77], [-7.05, -2.14, 16.06], [-6.01, -5.93, 16.26], [-8.4, -4.58, 16.68], [-9.44, -8.36, 16.88], [-8.32, -0.87, 17.17], [-7.82, -7.27, 17.69], [-6.51, -2.74, 17.76], [-7.27, -5.48, 17.89], [-4.88, -2.48, 19.09], [-8.9, -5.22, 19.22], [-5.43, -0.69, 19.29], [-5.93, -7.09, 19.81], [-7.05, -8.58, 20.1], [-6.01, -3.39, 20.3], [-8.4, -2.03, 20.72], [-9.43, -5.81, 20.94], [-8.31, -7.32, 21.23], [-7.8, -4.74, 21.74], [-6.54, -0.21, 21.81], [-7.26, -2.94, 21.95], [-4.83, -8.86, 23.01], [-8.74, -2.7, 23.42], [-5.55, -7.12, 23.14], [-5.81, -4.61, 23.95], [-7.01, -6.06, 24.26], [-6.02, -0.73, 24.39], [-8.35, -8.53, 24.68], [-9.32, -3.31, 25.15], [-8.02, -4.65, 25.53], [-7.93, -1.8, 25.92], [-6.34, -6.95, 25.77], [-7.21, 0.01, 25.88], [-9.59, -1.51, 7.08], [-4.05, -3.56, 7.22], [-10.46, -8.74, 6.98], [-10.3, -6.0, 7.48], [-11.65, -7.28, 7.81], [-1.4, -2.27, 8.16], [-3.74, -0.83, 8.57], [-4.61, -4.58, 8.7], [-3.21, -5.85, 8.96], [-3.16, -3.4, 9.85], [-11.22, -7.93, 9.55], [-2.5, -1.66, 9.84], [-9.64, -7.58, 10.99], [-4.12, -1.23, 11.15], [-10.2, -5.79, 11.2], [-10.7, -3.18, 11.71], [-11.83, -4.69, 12.01], [-10.78, -8.47, 12.21], [-13.17, -7.12, 12.63], [-4.67, -1.92, 12.84], [-3.54, -3.41, 13.12], [-3.04, -0.84, 13.65], [-11.28, -5.28, 13.71], [-12.05, -8.02, 13.85], [-9.66, -5.02, 15.04], [-13.67, -7.76, 15.18], [-10.21, -3.23, 15.24], [-1.16, -0.66, 15.77], [-2.28, -2.14, 16.06], [-10.78, -5.93, 16.26], [-3.62, -4.58, 16.68], [-4.67, -8.36, 16.88], [-3.54, -0.87, 17.17], [-12.6, -7.27, 17.69], [-1.73, -2.74, 17.76], [-12.05, -5.48, 17.89], [-9.66, -2.48, 19.09], [-4.12, -5.22, 19.22], [-0.66, -0.69, 19.29], [-10.71, -7.09, 19.81], [-11.83, -8.58, 20.1], [-10.78, -3.39, 20.3], [-3.62, -2.03, 20.72], [-4.68, -5.8, 20.93], [-13.11, -7.3, 21.23], [-3.03, -4.72, 21.74], [-1.74, -0.27, 21.78], [-2.49, -2.93, 21.93], [-9.64, -8.89, 23.1], [-4.09, -2.67, 23.33], [-10.2, -7.11, 23.28], [-10.54, -4.54, 24.04], [-11.8, -5.97, 24.19], [-1.11, -0.85, 24.3], [-13.17, -8.22, 24.57], [-4.61, -3.31, 25.05], [-3.5, -4.81, 25.41], [-2.89, -2.26, 25.75], [-11.21, -6.73, 25.82], [-2.31, -0.38, 25.85], [-4.92, -7.99, 39.16], [-4.63, -6.46, 36.91], [-4.34, -4.92, 34.69], [-5.12, -8.21, 32.46], [-4.83, -6.68, 30.18], [-13.37, -7.96, 27.91], [-5.65, -5.23, 39.16], [-5.36, -3.7, 36.91], [-5.07, -2.16, 34.69], [-5.88, -5.47, 32.45], [-5.58, -3.99, 30.17], [-4.54, -5.15, 27.85], [-6.39, -2.46, 39.16], [-6.1, -0.94, 36.91], [-10.58, -8.37, 34.69], [-6.61, -2.74, 32.48], [-6.32, -1.25, 30.29], [-5.3, -2.44, 27.95], [-7.49, -7.3, 39.16], [-7.2, -5.77, 36.91], [-6.91, -4.23, 34.69], [-7.71, -7.54, 32.48], [-7.43, -6.03, 30.25], [-6.38, -7.14, 27.97], [-8.22, -4.54, 39.16], [-7.93, -3.01, 36.91], [-7.64, -1.47, 34.69], [-8.46, -4.79, 32.48], [-8.16, -3.3, 30.26], [-7.18, -4.52, 27.92], [-8.96, -1.77, 39.16], [-8.67, -0.25, 36.91], [-13.16, -7.68, 34.69], [-9.17, -2.02, 32.46], [-8.87, -0.48, 30.24], [-7.91, -1.89, 28.07], [-10.06, -6.61, 39.16], [-9.77, -5.08, 36.91], [-9.48, -3.54, 34.69], [-10.29, -6.84, 32.48], [-10.0, -5.33, 30.22], [-9.0, -6.59, 28.01], [-10.79, -3.84, 39.16], [-10.51, -2.32, 36.91], [-0.66, -0.78, 34.69], [-11.02, -4.08, 32.43], [-10.71, -2.54, 30.2], [-9.77, -3.85, 27.93], [-1.98, -1.08, 39.16], [-6.46, -8.53, 36.91], [-6.18, -6.99, 34.69], [-2.19, -1.32, 32.45], [-6.66, -8.73, 30.25], [-0.87, -1.0, 27.97], [-12.63, -5.92, 39.16], [-2.79, -4.39, 36.91], [-2.5, -2.85, 34.69], [-3.3, -6.13, 32.43], [-2.98, -4.61, 30.09], [-11.55, -5.91, 27.86], [-3.81, -3.15, 39.16], [-3.52, -1.63, 36.91], [-3.24, -0.09, 34.69], [-4.03, -3.42, 32.43], [-3.74, -1.89, 30.24], [-2.74, -3.08, 27.89], [-4.55, -0.39, 39.16], [-9.04, -7.84, 36.91], [-8.75, -6.3, 34.69], [-4.77, -0.66, 32.48], [-9.27, -8.09, 30.3], [-3.46, -0.27, 28.08], [-11.9, -8.68, 39.16], [-11.61, -7.15, 36.91], [-11.32, -5.61, 34.69], [-12.11, -8.91, 32.47], [-11.83, -7.37, 30.24], [-10.79, -8.72, 28.11]], "largest_force_eV_per_A": 0.061}, "run_times": ["structure search with the learned potential PET-MAD and D3 (198 atoms): 602 s on 16 vCPUs (AMD EPYC).", "r²SCAN+rVV10 potentials and edges of a bulk crystal in our DFT code (12 atoms): 5 s on 16 vCPUs (AMD EPYC).", "HSE06 band edges of a bulk crystal in our DFT code (12 atoms): 10 s on 16 vCPUs (AMD EPYC).", "r²SCAN+rVV10 relaxation of a slab in our DFT code, 3 runs (78 to 198 atoms): 50 to 1,599 s each on 16 vCPUs (AMD EPYC).", "r²SCAN+rVV10 single point of a slab in our DFT code (198 atoms): 524 s on 60 vCPUs (Intel Xeon).", "r²SCAN+rVV10 single point of a slab in our DFT code, 2 runs (78 to 120 atoms): 118 to 121 s each on 16 vCPUs (AMD EPYC)."]}